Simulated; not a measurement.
{"material": "Pmn2₁ Cu₂ZnSiS₄(010) on P6₃/mmc MoTe₂(0001)", "family": "junctions of semiconductors and insulators", "design": {"substrate": "MoTe2", "film": "Cu2ZnSiS4", "fit": 1}, "method": "One abrupt interface between two stoichiometric slabs in vacuum, at 0 K, with the film strained to the substrate. Indices are on the axes of each space group's standard setting. Each crystal was relaxed beforehand in r²SCAN+rVV10 in VASP. The learned potential PET-MAD ranked its faces and endings, and with D3 chose the arrangement, and but for magnetic metals and some other magnets set the film's thinning and inner displacements and each slab's far face, which DFT holds as they are. r²SCAN+rVV10 in our DFT code (PAW, 480 eV, dipole correction) relaxed up to 6 Å on each side of the interface, and the same atoms of each slab alone, for up to three pairs of endings. The values are those of the pair with the highest work of separation less the cost of its two cuts, which is the potential's less what the bare slabs gain in DFT. Band edges are those of the unstrained bulk crystals in HSE06, plus any spin–orbit shift from r²SCAN in VASP, lined up by the atoms' potentials in each slab's middle, and followed to the interface along any field there.", "check_against_measurements": {"summary": "The valence offsets were compared with published measurements on 103 pairs, whatever face was measured, and the conduction offsets on 40, many of them derived from measured gaps. They were 0.91 and 0.93 eV off (root mean square). Half of the valence offsets were within 0.38 eV, but 19 missed by over 1 eV, and the worst by 3.9 eV. Sorted afterwards, those with a face that is said to be made neutral by a partly filled plane, or with a warning of a field, did no better than predicting no change, and those with a gap of over 6 eV were about 1.2 eV off. The work and the dipole are unchecked. About a fifth of the library was added after this comparison: most of its magnets, ordered alloys and semimetals, every crystal of over 24 atoms, and those with Pr, Nd or a noble gas.", "properties": {"valence offset": {"bar": "missed, with a mean error in a change of 0.92 eV, against a bar of 0.35 and 1.76 for predicting no change", "least_change_taken_as_resolved": "0.95 eV"}, "conduction offset": {"bar": "missed, with a mean error in a change of 0.70 eV, against a bar of 0.35 and 1.42 for predicting no change", "least_change_taken_as_resolved": "0.95 eV"}}}, "warnings": ["Nothing tests how far the two crystals would react in time, or whether this interface could be grown. Other faces, endings or oxygen contents can give very different values."], "substrate": {"formula": "MoTe2", "space_group": "P6_3/mmc", "lattice_lengths_A": [3.546, 3.546, 14.239], "face": "(0001)", "cells_in_the_ending": 1, "outer_planes_before_relaxing": "Te, Mo at 1.8 Å", "on_the_relaxed_bare_face": "each element's outermost atom lies at a depth of 0.0 Å for Te and 1.8 Å for Mo", "hse06_gap_eV": 1.21, "r2scan_rvv10_gap_without_spin_orbit_coupling_eV": 0.9, "spin_orbit_coupling_included": true, "bare_ionisation_energy_eV": 5.14, "bare_electron_affinity_eV": 3.93}, "film": {"formula": "Cu2ZnSiS4", "space_group": "Pmn2_1", "lattice_lengths_A": [7.283, 6.384, 6.099], "face": "(010)", "cells_in_the_ending": 1, "outer_planes_before_relaxing": "Cu₂S₂, ZnSiS₂ at 1.1 Å", "on_the_relaxed_bare_face": "each element's outermost atom lies at a depth of 0.0 Å for S, 0.7 Å for Cu, 1.1 Å for Si and 1.3 Å for Zn", "note": "The lattice lengths are the unstrained crystal's, and the bare levels the strained film's.", "hse06_gap_eV": 2.7, "r2scan_rvv10_gap_without_spin_orbit_coupling_eV": 1.81, "spin_orbit_coupling_included": true, "bare_ionisation_energy_eV": 5.78, "bare_electron_affinity_eV": 3.08}, "fit": "1 cell of Cu₂ZnSiS₄(010) on 4 of MoTe₂(0001), with [001] along [1-100], in 43.6 Å² and 96 atoms; the film is strained by +0.7% and −2.6% in the plane and +1.1% along its normal", "values": {"valence_offset_eV": -0.12, "conduction_offset_eV": 1.37, "work_of_separation_J_per_m2": 0.35, "shortest_distance_across_A": 2.83, "interface_dipole_eV": 0.52, "alignment": "between types I and II, as the two valence edges are nearly level"}, "standard_errors": {}, "definitions": {"valence_offset_eV": "The film's valence edge less the substrate's.", "conduction_offset_eV": "The film's conduction edge less the substrate's.", "work_of_separation_J_per_m2": "The energy to part the interface into two relaxed slabs, with the film still strained.", "shortest_distance_across_A": "The shortest distance between an atom of the substrate and one of the film.", "interface_dipole_eV": "How far joining raises the film's levels against the substrate's, from where a common vacuum level puts them."}, "search": ["the learned potential PET-MAD, with D3's dispersion, relaxed 32 placings, and has a work of separation of 0.44 J/m² for this one", "MoTe₂ ends, before relaxing and in one cell of its face, in Te, Mo at 1.8 Å", "Cu₂ZnSiS₄ ends, before relaxing and in one cell of its face, in Cu₂S₂, ZnSiS₂ at 1.1 Å"], "other_endings": [], "bonding": "shortest distance across 2.83 Å (Cu–Te, the film's atom first); contacts within 1.17 times their covalent radii and 0.7 Å of both atoms' shortest: Cu–Te 4.6 per nm² at 2.83–2.84 Å", "structure": {"cell_A": [[0.0, 6.142, 0.0], [-7.092, 0.0, 0.0], [0.0, 0.0, 60.48]], "symbols": "Te Mo Te Te Mo Te Te Mo Te Te Mo Te Te Mo Te Te Mo Te Te Mo Te Te Mo Te Te Mo Te Te Mo Te Te Mo Te Te Mo Te Te Mo Te Te Mo Te Te Mo Te Te Mo Te S S Cu Cu S Si Zn S S Zn Si S Cu Cu S S S S Cu Cu S Si Zn S S Zn Si S Cu Cu S S S S Cu Cu S Si Zn S S Zn Si S Cu Cu S S", "substrate_atoms": 48, "positions_from_the_learned_potential_A": [[-1.78, 1.02, 7.74], [-3.55, 2.05, 9.53], [-1.78, 1.02, 11.33], [-3.55, 2.05, 14.81], [-1.77, 1.02, 16.6], [-3.55, 2.05, 18.4], [-1.77, 1.02, 21.93], [-3.55, 2.05, 23.72], [-1.77, 1.02, 25.52], [-3.54, 2.03, 29.01], [-1.77, 1.03, 30.82], [-3.54, 2.06, 32.62], [-3.55, 4.09, 7.74], [-5.33, 5.12, 9.53], [-3.55, 4.09, 11.33], [-5.32, 5.12, 14.81], [-3.55, 4.09, 16.6], [-5.32, 5.12, 18.4], [-3.55, 4.09, 21.93], [-5.32, 5.12, 23.72], [-3.55, 4.09, 25.52], [-5.31, 5.13, 29.0], [-3.54, 4.08, 30.78], [-5.31, 5.1, 32.56], [-5.32, 1.02, 7.74], [-0.01, 2.05, 9.53], [-5.32, 1.02, 11.33], [0.0, 2.05, 14.81], [-5.32, 1.02, 16.6], [0.0, 2.05, 18.4], [-5.32, 1.02, 21.93], [0.0, 2.05, 23.72], [-5.32, 1.02, 25.52], [-7.08, 2.03, 29.01], [-5.31, 1.03, 30.82], [-7.08, 2.06, 32.62], [-0.0, 4.09, 7.74], [-1.78, 5.12, 9.53], [-0.01, 4.09, 11.33], [-1.77, 5.12, 14.81], [0.0, 4.09, 16.6], [-1.77, 5.12, 18.4], [0.0, 4.09, 21.93], [-1.77, 5.12, 23.72], [0.0, 4.09, 25.52], [-1.76, 5.12, 29.01], [-7.08, 4.08, 30.78], [-1.77, 5.09, 32.54], [-3.61, 2.73, 52.74], [-7.01, 2.73, 52.73], [-3.53, 4.79, 52.02], [-0.01, 4.8, 52.02], [-5.32, 6.07, 51.67], [-5.31, 2.09, 51.63], [-1.76, 2.16, 51.44], [-1.77, 5.92, 51.28], [-5.31, 2.79, 49.59], [-5.31, 5.13, 49.52], [-1.77, 5.13, 49.29], [-1.76, 3.0, 49.27], [-3.58, 1.99, 48.34], [-7.03, 1.99, 48.33], [-3.48, 5.87, 48.26], [-0.05, 5.87, 48.25], [-3.61, 2.79, 46.19], [-7.0, 2.79, 46.18], [-3.52, 5.05, 46.13], [-0.03, 5.05, 46.12], [-5.31, 6.06, 45.15], [-5.31, 2.06, 45.11], [-1.77, 2.06, 44.97], [-1.78, 5.87, 44.9], [-5.32, 2.8, 43.1], [-5.31, 5.14, 43.04], [-1.76, 5.13, 42.89], [-1.77, 2.99, 42.85], [-3.58, 1.99, 41.88], [-7.06, 1.98, 41.87], [-3.46, 5.86, 41.82], [-0.06, 5.86, 41.81], [-3.61, 2.78, 39.72], [-7.02, 2.77, 39.71], [-3.5, 5.03, 39.69], [-0.02, 5.03, 39.69], [-5.31, 6.05, 38.75], [-5.31, 2.04, 38.66], [-1.77, 2.03, 38.48], [-1.76, 5.84, 38.48], [-5.31, 2.79, 36.64], [-5.31, 5.13, 36.66], [-1.77, 5.13, 36.47], [-1.77, 2.98, 36.35], [-3.54, 1.84, 35.63], [-7.08, 1.84, 35.63], [-3.48, 5.78, 35.41], [-0.05, 5.78, 35.41]], "relaxed_positions_A": [[-1.78, 1.02, 7.74], [-3.55, 2.05, 9.53], [-1.78, 1.02, 11.33], [-3.55, 2.05, 14.81], [-1.77, 1.02, 16.6], [-3.55, 2.05, 18.4], [-1.77, 1.02, 21.93], [-3.55, 2.05, 23.72], [-1.77, 1.02, 25.52], [-3.54, 2.04, 29.04], [-1.76, 1.04, 30.85], [-3.54, 2.08, 32.65], [-3.55, 4.09, 7.74], [-5.33, 5.12, 9.53], [-3.55, 4.09, 11.33], [-5.32, 5.12, 14.81], [-3.55, 4.09, 16.6], [-5.32, 5.12, 18.4], [-3.55, 4.09, 21.93], [-5.32, 5.12, 23.72], [-3.55, 4.09, 25.52], [-5.31, 5.14, 29.01], [-3.54, 4.1, 30.8], [-5.31, 5.1, 32.58], [-5.32, 1.02, 7.74], [-0.01, 2.05, 9.53], [-5.32, 1.02, 11.33], [0.0, 2.05, 14.81], [-5.32, 1.02, 16.6], [0.0, 2.05, 18.4], [-5.32, 1.02, 21.93], [0.0, 2.05, 23.72], [-5.32, 1.02, 25.52], [-7.08, 2.04, 29.04], [-5.31, 1.03, 30.85], [-7.07, 2.08, 32.65], [-0.0, 4.09, 7.74], [-1.78, 5.12, 9.53], [-0.01, 4.09, 11.33], [-1.77, 5.12, 14.81], [0.0, 4.09, 16.6], [-1.77, 5.12, 18.4], [0.0, 4.09, 21.93], [-1.77, 5.12, 23.72], [0.0, 4.09, 25.52], [-1.76, 5.14, 29.02], [-7.08, 4.1, 30.8], [-1.76, 5.09, 32.57], [-3.61, 2.72, 52.74], [-7.01, 2.73, 52.74], [-3.53, 4.78, 52.03], [-0.01, 4.79, 52.03], [-5.32, 6.06, 51.68], [-5.31, 2.08, 51.64], [-1.77, 2.15, 51.45], [-1.77, 5.91, 51.29], [-5.31, 2.78, 49.59], [-5.32, 5.12, 49.53], [-1.77, 5.13, 49.3], [-1.76, 2.99, 49.28], [-3.58, 1.98, 48.34], [-7.03, 1.98, 48.34], [-3.49, 5.86, 48.27], [-0.05, 5.86, 48.26], [-3.61, 2.78, 46.2], [-7.0, 2.78, 46.19], [-3.52, 5.04, 46.14], [-0.03, 5.04, 46.13], [-5.31, 6.05, 45.16], [-5.31, 2.05, 45.11], [-1.77, 2.05, 44.98], [-1.78, 5.86, 44.9], [-5.32, 2.79, 43.11], [-5.31, 5.13, 43.04], [-1.76, 5.12, 42.9], [-1.77, 2.98, 42.86], [-3.58, 1.98, 41.88], [-7.06, 1.97, 41.88], [-3.46, 5.85, 41.83], [-0.06, 5.85, 41.82], [-3.61, 2.76, 39.72], [-7.02, 2.76, 39.71], [-3.51, 5.01, 39.71], [-0.01, 5.01, 39.7], [-5.31, 6.03, 38.75], [-5.31, 2.02, 38.64], [-1.77, 2.01, 38.48], [-1.77, 5.82, 38.51], [-5.31, 2.76, 36.61], [-5.31, 5.1, 36.66], [-1.76, 5.13, 36.49], [-1.76, 2.96, 36.36], [-3.54, 1.88, 35.48], [-7.08, 1.89, 35.47], [-3.48, 5.79, 35.44], [-0.05, 5.79, 35.44]], "largest_force_eV_per_A": 0.041}, "run_times": ["structure search with the learned potential PET-MAD and D3 (96 atoms): 144 s on 16 vCPUs (AMD EPYC).", "r²SCAN+rVV10 potentials and edges of a bulk crystal in our DFT code, 2 runs (6 to 16 atoms): 4 to 27 s each on 16 vCPUs (AMD EPYC).", "HSE06 band edges of a bulk crystal in our DFT code, 2 runs (6 to 16 atoms): 15 to 31 s each on 16 vCPUs (AMD EPYC, Intel Xeon).", "r²SCAN+rVV10 relaxation of a slab in our DFT code, 3 runs (48 to 96 atoms): 36 to 199 s each on 16 vCPUs (AMD EPYC).", "r²SCAN+rVV10 single point of a slab in our DFT code, 3 runs (48 to 96 atoms): 35 to 190 s each on 16 vCPUs (AMD EPYC)."]}